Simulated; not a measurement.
{"formula": "K3CaIrO6", "space_group": "R-3c", "property": "a calculation that gave no result", "of": {"calculation": "magnetocrystalline anisotropy", "settings": {"functional": "r2SCAN", "self-consistent": false}}, "method": {"name": "magnetocrystalline anisotropy, for the crystal as relaxed in r²SCAN", "program": "dft"}, "notes": ["The remaining notes are on the crystal's structure and ground state.", "Without a U, r²SCAN can turn an insulating oxide or halide with moments into a metal.", "The magnetic orders were compared without spin–orbit coupling, which is strong on Ir, and can change which is lowest.", "r²SCAN can give a metal moments that are too large, or that the real one lacks, and can choose the wrong order."], "caution": "The crystal's structure or ground state is in some doubt; see the notes after the results.", "structure": {"cell": {"a": 10.276, "c": 11.603}, "sites": [["K", "18e", 0.3595, 0, 0.25], ["Ca", "6a", 0, 0, 0.25], ["Ir", "6b", 0, 0, 0], ["O", "36f", 0.0159, 0.1559, 0.4008]], "relaxed_in": "r²SCAN", "starting_structure": "a guess, made by putting other elements into another crystal's structure, and relaxing or resizing it with learned potentials"}, "ground_state": {"method": "r²SCAN", "program": "dft", "energy_above_hull_meV_per_atom": 26, "magnetic_order": "ferromagnetic"}, "notes_on_the_results": {"notes": ["The anisotropy is not settled, since the spins' response to spin–orbit coupling could not be solved.", "The remaining notes are on the crystal's structure and ground state.", "The Ir ions lie on a symmetry axis and, by a rough count from the net moment, may have their d level partly filled. Uniform strains that split it led to no clearly lower state, but no run started from a Jahn–Teller distortion that alternates from ion to ion. So r²SCAN could have missed a gap that needs such a distortion, or an order of the orbitals or charges."]}, "run_times": {"this_calculation": ["r²SCAN single point with force-theorem magnetic anisotropy, stopped by an error (22 atoms, 112 k-points, spin-polarised): 85 s on 16 vCPUs (Intel Xeon)."]}}